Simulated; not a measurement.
{"series": "Diffusion of As in place of Si, with one Si vacancy, along grain boundaries of CoSi2 (fluorite)", "what_changes": "the boundary", "about": "These values are gathered from the members' own records, and the series may have further members that aren't given here. A pair of members is compared in the methods that have both. The methods disagree on it if two put it in opposite orders, each by more than any stated margin, and it's otherwise too close to tell if one is within that margin. Signs are counted likewise. A percentage is null where the mean size is within the margin. Agreement between methods doesn't show that they're right.", "quantities": [{"quantity": "migration barrier in the easiest direction, in eV", "methods_and_checks": ["r²SCAN forms and saddles in the DFT code, from a learned potential's search, with the other methods as single points on those structures, scaled to their own lattices. They're at 0 K, with one defect in a small periodic cell. Each migration barrier counts from the lowest state in its own cell, so a boundary that binds the mover can have a higher one than the crystal and still carry more. A migration barrier leaves out the cost of forming the defect. Antisites weren't sought beside a guest, while one of the host's own defects stands for any small group that was found with that atom less or more. Too few measurements could be compared to pass or fail our migration barriers in conducting compounds. The mean error of r²SCAN was 1.56 eV for 3 loosely measured activation energies of guests in films of TiN (205% of their size, with all of ours too high). Such measurements disagree widely, and a film may have open gaps between its grains. "], "members": [{"member": "Σ3 (112)[1-10] symmetric tilt boundary", "r²SCAN": 1.65, "PBEsol": 1.5, "RPBE": 1.45}, {"member": "Σ11 (113)[1-10] symmetric tilt boundary", "note": "At the boundary a lone Si vacancy's lowest form has antisites in r²SCAN. Those weren't sought systematically beside the guest, so the pair may be only metastable, and its values don't compare with that vacancy's.", "r²SCAN": 2.12, "PBEsol": 2.04, "RPBE": 1.85}, {"member": "Σ5 (310)[001] symmetric tilt boundary", "note": "For As in place of Si, with one Si vacancy, at the boundary: its route along [001] passes a form with an atom on another element's site, and such routes weren't sought systematically. At the boundary a lone Si vacancy's lowest form has antisites in r²SCAN. Those weren't sought systematically beside the guest, so the pair may be only metastable, and its values don't compare with that vacancy's.", "r²SCAN": 2.33, "PBEsol": 2.05, "RPBE": 1.9}], "agreement": {"margin": 0.05, "all methods": {"on_each_member's_sign": {"agree": 3, "disagree": 0}, "on_each_pair's_order": {"agree": 2, "disagree": 0, "too_close_to_tell": 1}}, "PBEsol against r²SCAN": {"on_each_member's_sign": {"agree": 3, "disagree": 0}, "on_each_pair's_order": {"agree": 2, "disagree": 0, "too_close_to_tell": 1}, "mean_difference": -0.17, "mean_absolute_difference_as_percent_of_the_mean_size": 8.4, "mean_absolute_difference_in_changes_between_members_as_percent_of_their_mean_size": 29.4}, "RPBE against r²SCAN": {"on_each_member's_sign": {"agree": 3, "disagree": 0}, "on_each_pair's_order": {"agree": 2, "disagree": 0, "too_close_to_tell": 1}, "mean_difference": -0.3, "mean_absolute_difference_as_percent_of_the_mean_size": 14.8, "mean_absolute_difference_in_changes_between_members_as_percent_of_their_mean_size": 33.8}}}, {"quantity": "segregation energy of the lowest state, in eV (negative where it's bound)", "methods_and_checks": ["r²SCAN forms and saddles in the DFT code, from a learned potential's search, with the other methods as single points on those structures, scaled to their own lattices. They're at 0 K, with one defect in a small periodic cell. Each migration barrier counts from the lowest state in its own cell, so a boundary that binds the mover can have a higher one than the crystal and still carry more. A migration barrier leaves out the cost of forming the defect. Antisites weren't sought beside a guest, while one of the host's own defects stands for any small group that was found with that atom less or more. Too few measurements could be compared to pass or fail our migration barriers in conducting compounds. The mean error of r²SCAN was 1.56 eV for 3 loosely measured activation energies of guests in films of TiN (205% of their size, with all of ours too high). Such measurements disagree widely, and a film may have open gaps between its grains. "], "members": [{"member": "Σ3 (112)[1-10] symmetric tilt boundary", "r²SCAN": -0.96, "PBEsol": -1.03, "RPBE": -0.88}, {"member": "Σ11 (113)[1-10] symmetric tilt boundary", "note": "At the boundary a lone Si vacancy's lowest form has antisites in r²SCAN. Those weren't sought systematically beside the guest, so the pair may be only metastable, and its values don't compare with that vacancy's.", "r²SCAN": -1.74, "PBEsol": -1.78, "RPBE": -1.55}, {"member": "Σ5 (310)[001] symmetric tilt boundary", "note": "For As in place of Si, with one Si vacancy, at the boundary: its route along [001] passes a form with an atom on another element's site, and such routes weren't sought systematically. At the boundary a lone Si vacancy's lowest form has antisites in r²SCAN. Those weren't sought systematically beside the guest, so the pair may be only metastable, and its values don't compare with that vacancy's.", "r²SCAN": -2.05, "PBEsol": -1.91, "RPBE": -1.72}], "agreement": {"margin": 0.05, "all methods": {"on_each_member's_sign": {"agree": 3, "disagree": 0}, "on_each_pair's_order": {"agree": 3, "disagree": 0}}, "PBEsol against r²SCAN": {"on_each_member's_sign": {"agree": 3, "disagree": 0}, "on_each_pair's_order": {"agree": 3, "disagree": 0}, "mean_difference": 0.01, "mean_absolute_difference_as_percent_of_the_mean_size": 5.3, "mean_absolute_difference_in_changes_between_members_as_percent_of_their_mean_size": 19.3}, "RPBE against r²SCAN": {"on_each_member's_sign": {"agree": 3, "disagree": 0}, "on_each_pair's_order": {"agree": 3, "disagree": 0}, "mean_difference": 0.2, "mean_absolute_difference_as_percent_of_the_mean_size": 12.6, "mean_absolute_difference_in_changes_between_members_as_percent_of_their_mean_size": 22.9}}}, {"quantity": "migration barrier in the easiest direction less the perfect crystal's, in eV", "methods_and_checks": ["r²SCAN forms and saddles in the DFT code, from a learned potential's search, with the other methods as single points on those structures, scaled to their own lattices. They're at 0 K, with one defect in a small periodic cell. Each migration barrier counts from the lowest state in its own cell, so a boundary that binds the mover can have a higher one than the crystal and still carry more. A migration barrier leaves out the cost of forming the defect. Antisites weren't sought beside a guest, while one of the host's own defects stands for any small group that was found with that atom less or more. Too few measurements could be compared to pass or fail our migration barriers in conducting compounds. The mean error of r²SCAN was 1.56 eV for 3 loosely measured activation energies of guests in films of TiN (205% of their size, with all of ours too high). Such measurements disagree widely, and a film may have open gaps between its grains. "], "members": [{"member": "Σ3 (112)[1-10] symmetric tilt boundary", "r²SCAN": -0.36, "PBEsol": -0.26, "RPBE": -0.21}, {"member": "Σ11 (113)[1-10] symmetric tilt boundary", "note": "At the boundary a lone Si vacancy's lowest form has antisites in r²SCAN. Those weren't sought systematically beside the guest, so the pair may be only metastable, and its values don't compare with that vacancy's.", "r²SCAN": 0.11, "PBEsol": 0.28, "RPBE": 0.2}, {"member": "Σ5 (310)[001] symmetric tilt boundary", "note": "For As in place of Si, with one Si vacancy, at the boundary: its route along [001] passes a form with an atom on another element's site, and such routes weren't sought systematically. At the boundary a lone Si vacancy's lowest form has antisites in r²SCAN. Those weren't sought systematically beside the guest, so the pair may be only metastable, and its values don't compare with that vacancy's.", "r²SCAN": 0.32, "PBEsol": 0.29, "RPBE": 0.25}], "agreement": {"margin": 0.05, "all methods": {"on_each_member's_sign": {"agree": 3, "disagree": 0}, "on_each_pair's_order": {"agree": 2, "disagree": 0, "too_close_to_tell": 1}}, "PBEsol against r²SCAN": {"on_each_member's_sign": {"agree": 3, "disagree": 0}, "on_each_pair's_order": {"agree": 2, "disagree": 0, "too_close_to_tell": 1}, "mean_difference": 0.08, "mean_absolute_difference_as_percent_of_the_mean_size": 38.0, "mean_absolute_difference_in_changes_between_members_as_percent_of_their_mean_size": 29.4}, "RPBE against r²SCAN": {"on_each_member's_sign": {"agree": 3, "disagree": 0}, "on_each_pair's_order": {"agree": 2, "disagree": 0, "too_close_to_tell": 1}, "mean_difference": 0.0567, "mean_absolute_difference_as_percent_of_the_mean_size": 39.2, "mean_absolute_difference_in_changes_between_members_as_percent_of_their_mean_size": 32.4}}}, {"quantity": "activation energy of that mover's dilute flux in the easiest direction less the perfect crystal's, in eV (with the segregation energy counted)", "methods_and_checks": ["r²SCAN forms and saddles in the DFT code, from a learned potential's search, with the other methods as single points on those structures, scaled to their own lattices. They're at 0 K, with one defect in a small periodic cell. Each migration barrier counts from the lowest state in its own cell, so a boundary that binds the mover can have a higher one than the crystal and still carry more. A migration barrier leaves out the cost of forming the defect. Antisites weren't sought beside a guest, while one of the host's own defects stands for any small group that was found with that atom less or more. Too few measurements could be compared to pass or fail our migration barriers in conducting compounds. The mean error of r²SCAN was 1.56 eV for 3 loosely measured activation energies of guests in films of TiN (205% of their size, with all of ours too high). Such measurements disagree widely, and a film may have open gaps between its grains. "], "members": [{"member": "Σ3 (112)[1-10] symmetric tilt boundary", "r²SCAN": -1.32, "PBEsol": -1.29, "RPBE": -1.1}, {"member": "Σ11 (113)[1-10] symmetric tilt boundary", "note": "At the boundary a lone Si vacancy's lowest form has antisites in r²SCAN. Those weren't sought systematically beside the guest, so the pair may be only metastable, and its values don't compare with that vacancy's.", "r²SCAN": -1.63, "PBEsol": -1.5, "RPBE": -1.36}, {"member": "Σ5 (310)[001] symmetric tilt boundary", "note": "For As in place of Si, with one Si vacancy, at the boundary: its route along [001] passes a form with an atom on another element's site, and such routes weren't sought systematically. At the boundary a lone Si vacancy's lowest form has antisites in r²SCAN. Those weren't sought systematically beside the guest, so the pair may be only metastable, and its values don't compare with that vacancy's.", "r²SCAN": -1.73, "PBEsol": -1.63, "RPBE": -1.47}], "agreement": {"margin": 0.05, "all methods": {"on_each_member's_sign": {"agree": 3, "disagree": 0}, "on_each_pair's_order": {"agree": 3, "disagree": 0}}, "PBEsol against r²SCAN": {"on_each_member's_sign": {"agree": 3, "disagree": 0}, "on_each_pair's_order": {"agree": 3, "disagree": 0}, "mean_difference": 0.0867, "mean_absolute_difference_as_percent_of_the_mean_size": 5.6, "mean_absolute_difference_in_changes_between_members_as_percent_of_their_mean_size": 24.4}, "RPBE against r²SCAN": {"on_each_member's_sign": {"agree": 3, "disagree": 0}, "on_each_pair's_order": {"agree": 3, "disagree": 0}, "mean_difference": 0.25, "mean_absolute_difference_as_percent_of_the_mean_size": 16.0, "mean_absolute_difference_in_changes_between_members_as_percent_of_their_mean_size": 12.2}}}]}